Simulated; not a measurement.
{"formula": "Sc5Sn3P", "space_group": "P6_3/mcm", "property": "Bader charges", "method": {"name": "r²SCAN, with Bader's analysis of the density", "program": "our DFT code", "known_error": "In our tests on over 100 crystals, our DFT code's and VASP's mean charges of an element differed by 0.01 e in the median, and by about 0.3 e at most, in perchlorates, where our DFT code's match a calculation with all the electrons."}, "notes": ["Sites are numbered by element in the order of the structure's list, and are given only where an element's atoms differ by 0.05 e or more.", "A Bader charge is not an oxidation state: in a salt it's usually smaller, and in an alloy it also counts how the atoms share the space.", "Our own script averages the atoms' charges, and gives any maximum of the density on a bond between two like atoms of a non-metal or metalloid to those atoms.", "Electrons between the atoms, as in an electride, count as an atom's unless the density has a maximum there.", "The values leave out spin–orbit coupling."], "caution": "The crystal's structure or ground state is in some doubt; see the notes after the results.", "structure": {"cell": {"a": 8.566, "c": 6.225}, "sites": [["Sc", "4d", "1/3", "2/3", 0], ["Sc", "6g", 0.24, 0, 0.25], ["Sn", "6g", 0.5995, 0, 0.25], ["P", "2b", 0, 0, 0]], "relaxed_in": "r²SCAN", "starting_structure": "a guess, made by putting other elements into another crystal's structure, and relaxing or resizing it with learned potentials"}, "values": {"mean_charges_e": {"Sc": 1.47, "Sn": -1.87, "P": -1.75}, "charges_of_unlike_sites_e": {"Sc1": 1.38, "Sc2": 1.53}, "mean_basin_volumes_Å3": {"Sc": 12.5, "Sn": 37.1, "P": 24.0}}, "ground_state": {"method": "r²SCAN", "program": "our DFT code", "energy_above_hull_meV_per_atom": 0, "magnetic_order": "antiferromagnetic", "kind_of_order_is_decided_in_this_method": false}, "notes_on_the_results": {"notes": ["The remaining notes are on the crystal's structure and ground state.", "The magnetic order is undecided, since the lowest states are too close to rank with confidence. Only some starts reach its moments, and DFT often gives such a metal moments that the real one lacks, so this one's may not be real."]}, "run_times": {"this_property": ["Our DFT code, r²SCAN single point with Bader charges (18 atoms, 288 k-points, spin-polarised): 2.2 min on 16 vCPUs (AMD EPYC)."]}}